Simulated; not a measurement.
{"material": "R-3m KHoS₂(10-14) on I-42d CuAlTe₂(110)", "family": "junctions of semiconductors and insulators", "design": {"substrate": "CuAlTe2", "film": "KHoS2", "fit": 1}, "method": "One abrupt interface between two stoichiometric slabs in vacuum, at 0 K, with the film strained to the substrate. Indices are on the axes of each space group's standard setting. Each crystal was relaxed beforehand in r²SCAN+rVV10 in VASP. The learned potential PET-MAD ranked its faces and endings, and with D3 chose the arrangement, and but for magnetic metals and some other magnets set the film's thinning and inner displacements and each slab's far face, which DFT holds as they are. r²SCAN+rVV10 in our DFT code (PAW, 480 eV, dipole correction) relaxed up to 6 Å on each side of the interface, and the same atoms of each slab alone, for up to three pairs of endings. The values are those of the pair with the highest work of separation less the cost of its two cuts, which is the potential's less what the bare slabs gain in DFT. Band edges are those of the unstrained bulk crystals in HSE06, plus any spin–orbit shift from r²SCAN in VASP, lined up by the atoms' potentials in each slab's middle, and followed to the interface along any field there.", "check_against_measurements": {"summary": "The valence offsets were compared with published measurements on 103 pairs, whatever face was measured, and the conduction offsets on 40, many of them derived from measured gaps. They were 0.91 and 0.93 eV off (root mean square). Half of the valence offsets were within 0.38 eV, but 19 missed by over 1 eV, and the worst by 3.9 eV. Sorted afterwards, those with a face that is said to be made neutral by a partly filled plane, or with a warning of a field, did no better than predicting no change, and those with a gap of over 6 eV were about 1.2 eV off. The work and the dipole are unchecked. About a fifth of the library was added after this comparison: most of its magnets, ordered alloys and semimetals, every crystal of over 24 atoms, and those with Pr, Nd or a noble gas.", "properties": {"valence offset": {"bar": "missed, with a mean error in a change of 0.92 eV, against a bar of 0.35 and 1.76 for predicting no change", "least_change_taken_as_resolved": "0.95 eV"}, "conduction offset": {"bar": "missed, with a mean error in a change of 0.70 eV, against a bar of 0.35 and 1.42 for predicting no change", "least_change_taken_as_resolved": "0.95 eV"}}}, "known_limit": "Where our DFT code holds a lanthanide's 4f shell in the core, it uses pslibrary's PAW files with an added f projector. That projector was set by agreement with VASP, so a repeat in VASP isn't wholly independent. Our DFT code often warns that a k-mesh, which is shifted off Γ, lacks the crystal's symmetry. For 107 bulk crystals with that warning, the HSE06 gaps were within 0.1 eV of VASP's. Its effect on the slabs is untested.", "warnings": ["The 4f electrons of Ho are held in the core, as for a trivalent atom, by pslibrary's PAW files with an added f projector that was set by agreement with VASP.", "Nothing tests how far the two crystals would react in time, or whether this interface could be grown. Other faces, endings or oxygen contents can give very different values."], "substrate": {"formula": "CuAlTe2", "space_group": "I-42d", "lattice_lengths_A": [6.017, 6.017, 11.96], "face": "(110)", "cells_in_the_ending": 1, "outer_planes_before_relaxing": "CuAlTe₂, CuAlTe₂ at 2.2 Å", "on_the_relaxed_bare_face": "each element's outermost atom lies at a depth of 0.0 Å for Te, 1.0 Å for Cu and 1.1 Å for Al", "hse06_gap_eV": 2.11, "r2scan_rvv10_gap_without_spin_orbit_coupling_eV": 1.69, "spin_orbit_coupling_included": true, "bare_ionisation_energy_eV": 5.32, "bare_electron_affinity_eV": 3.21}, "film": {"formula": "KHoS2", "space_group": "R-3m", "lattice_lengths_A": [4.0, 4.0, 21.816], "face": "(10-14)", "cells_in_the_ending": 1, "outer_planes_before_relaxing": "KHoS, S at 0.4 Å, KHoS at 3.0 Å", "on_the_relaxed_bare_face": "each element's outermost atom lies at a depth of 0.0 Å for K, 0.0 Å for S and 0.4 Å for Ho", "note": "The lattice lengths are the unstrained crystal's, and the bare levels the strained film's.", "hse06_gap_eV": 3.18, "r2scan_rvv10_gap_without_spin_orbit_coupling_eV": 2.65, "spin_orbit_coupling_included": true, "bare_ionisation_energy_eV": 5.33, "bare_electron_affinity_eV": 2.15}, "fit": "3 cells of KHoS₂(10-14) on 2 of CuAlTe₂(110), with [20-2-1] along [1-10], in 101.8 Å² and 156 atoms; the film is strained by −0.3% and −1.2% in the plane and +0.5% along its normal", "values": {"valence_offset_eV": -1.93, "conduction_offset_eV": -0.86, "work_of_separation_J_per_m2": 0.44, "shortest_distance_across_A": 2.31, "interface_dipole_eV": -1.91, "alignment": "staggered (type II), with the lower conduction edge in KHoS₂ and the higher valence edge in CuAlTe₂"}, "standard_errors": {}, "definitions": {"valence_offset_eV": "The film's valence edge less the substrate's.", "conduction_offset_eV": "The film's conduction edge less the substrate's.", "work_of_separation_J_per_m2": "The energy to part the interface into two relaxed slabs, with the film still strained.", "shortest_distance_across_A": "The shortest distance between an atom of the substrate and one of the film.", "interface_dipole_eV": "How far joining raises the film's levels against the substrate's, from where a common vacuum level puts them."}, "search": ["the learned potential PET-MAD, with D3's dispersion, relaxed 32 placings, and has a work of separation of 0.48 J/m² for this one", "CuAlTe₂ ends, before relaxing and in one cell of its face, in CuAlTe₂, CuAlTe₂ at 2.2 Å", "KHoS₂ ends, before relaxing and in one cell of its face, in KHoS, S at 0.4 Å, KHoS at 3.0 Å", "the potential has no spin, and was given Y in place of Ho"], "other_endings": [], "bonding": "shortest distance across 2.31 Å (S–Cu, the film's atom first); contacts within 1.17 times their covalent radii and 0.7 Å of both atoms' shortest: S–Cu 1.0 per nm² at 2.31 Å, S–Al 2.0 per nm² at 2.35–2.40 Å, Ho–Te 2.0 per nm² at 2.98–3.12 Å, K–Te 2.9 per nm² at 3.20–3.47 Å", "structure": {"cell_A": [[4.933, 6.934, 0.0], [-9.745, 6.934, 0.0], [0.0, 0.0, 51.2]], "symbols": "Te Cu Al Te Te Cu Al Te Te Cu Al Te Te Cu Al Te Te Cu Al Te Te Cu Al Te Te Cu Al Te Te Cu Al Te Te Cu Al Te Te Cu Al Te Te Cu Al Te Te Cu Al Te Te Cu Al Te Te Cu Al Te Te Cu Al Te Te Cu Al Te Te Cu Al Te Te Cu Al Te S K Ho S S K Ho S S K Ho S S K Ho S S K Ho S S K Ho S S K Ho S S K Ho S S K Ho S S K Ho S S K Ho S S K Ho S S K Ho S S K Ho S S K Ho S S K Ho S S K Ho S S K Ho S S K Ho S S K Ho S S K Ho S", "substrate_atoms": 72, "positions_from_the_learned_potential_A": [[2.34, 6.09, 6.88], [-2.81, 7.24, 7.58], [1.87, 3.65, 7.68], [-0.09, 2.57, 6.54], [-1.19, 6.0, 9.06], [-0.84, 3.4, 8.84], [1.24, 7.01, 9.05], [-5.91, 9.62, 9.07], [0.06, 2.6, 11.14], [-7.25, 10.41, 11.12], [-2.42, 6.9, 11.18], [2.44, 6.05, 11.21], [-6.08, 9.5, 13.26], [1.26, 6.93, 13.29], [-1.2, 3.47, 13.29], [-1.17, 6.1, 13.33], [2.5, 6.1, 15.38], [-2.41, 6.93, 15.42], [-7.28, 10.4, 15.42], [-0.01, 2.57, 15.46], [-1.21, 6.04, 17.51], [-1.2, 3.47, 17.55], [1.26, 6.93, 17.55], [-6.04, 9.56, 17.59], [0.16, 2.55, 19.53], [-7.14, 10.27, 19.85], [-2.49, 6.97, 19.62], [2.57, 5.92, 19.59], [-6.09, 9.52, 22.12], [1.25, 7.07, 21.38], [-1.15, 3.46, 21.57], [-1.07, 6.06, 21.58], [2.2, 6.35, 23.61], [4.58, 7.01, 24.27], [2.22, 3.87, 24.09], [-0.04, 2.63, 23.75], [-5.0, 6.09, 6.88], [-0.4, 0.31, 7.58], [-0.53, 10.58, 7.68], [-2.5, 9.5, 6.54], [-3.59, 12.93, 9.06], [-3.25, 10.33, 8.84], [-6.09, 7.01, 9.05], [-3.5, 2.68, 9.07], [-2.35, 9.53, 11.14], [-4.85, 3.47, 11.12], [-4.82, 13.83, 11.18], [-4.9, 6.05, 11.21], [1.26, 9.5, 13.26], [-6.08, 6.93, 13.29], [-3.61, 10.4, 13.29], [-8.51, 6.1, 13.33], [-4.84, 6.1, 15.38], [-9.75, 6.93, 15.42], [0.06, 10.4, 15.42], [-2.41, 9.5, 15.46], [-3.62, 12.97, 17.51], [-3.61, 10.4, 17.55], [-6.08, 6.93, 17.55], [-3.63, 2.63, 17.59], [-2.43, 9.61, 19.68], [-4.94, 3.54, 19.62], [-4.74, 13.81, 19.75], [-4.96, 6.11, 19.75], [-3.62, 2.65, 21.62], [-6.15, 6.92, 21.92], [-3.63, 10.43, 21.89], [-8.6, 6.13, 22.09], [-4.83, 5.94, 23.88], [-2.64, 6.92, 23.3], [-4.63, 3.37, 23.95], [-2.19, 9.35, 23.82], [-5.6, 6.56, 44.66], [-3.7, 12.66, 44.66], [-6.22, 9.12, 44.26], [-3.49, 9.53, 44.29], [-6.16, 9.21, 41.61], [-5.93, 6.09, 41.53], [-3.42, 9.61, 41.53], [-3.98, 12.27, 41.35], [-3.45, 9.59, 38.76], [-6.45, 8.79, 38.56], [-3.98, 12.25, 38.56], [-6.21, 5.67, 38.36], [-4.01, 12.24, 35.82], [-3.76, 9.12, 35.62], [-6.23, 5.66, 35.62], [-6.77, 8.32, 35.42], [-6.26, 5.65, 32.88], [-4.32, 11.78, 32.68], [-6.79, 8.31, 32.68], [-4.08, 8.66, 32.48], [-6.82, 8.3, 29.9], [-6.58, 5.21, 29.83], [-4.12, 8.63, 29.75], [-4.7, 11.34, 29.59], [-4.17, 8.67, 27.06], [-3.83, 5.57, 26.9], [-4.51, 11.35, 26.93], [-1.94, 11.67, 26.9], [0.9, 1.93, 44.66], [2.8, 8.04, 44.66], [0.28, 4.5, 44.26], [3.01, 4.9, 44.29], [0.34, 4.59, 41.61], [0.57, 1.47, 41.53], [3.07, 4.99, 41.53], [2.52, 7.65, 41.35], [3.05, 4.97, 38.76], [0.05, 4.16, 38.56], [2.51, 7.63, 38.56], [0.29, 1.05, 38.36], [2.49, 7.62, 35.82], [2.73, 4.5, 35.62], [0.27, 1.03, 35.62], [-0.27, 3.7, 35.42], [0.24, 1.02, 32.88], [2.17, 7.15, 32.68], [-0.29, 3.68, 32.68], [2.42, 4.04, 32.48], [-0.3, 3.66, 29.89], [-0.03, 0.56, 29.66], [2.38, 3.99, 29.78], [1.91, 6.68, 29.38], [2.49, 3.94, 26.44], [-7.0, 7.68, 26.02], [1.86, 6.73, 26.57], [4.61, 7.01, 26.58], [-2.35, 4.25, 44.66], [-0.45, 10.35, 44.66], [-2.97, 6.81, 44.26], [-0.24, 7.22, 44.29], [-2.91, 6.9, 41.61], [-2.68, 3.78, 41.53], [-0.18, 7.3, 41.53], [-0.73, 9.96, 41.35], [-0.2, 7.28, 38.76], [-3.2, 6.47, 38.56], [-0.74, 9.94, 38.56], [-2.96, 3.36, 38.36], [-0.76, 9.93, 35.82], [-0.52, 6.81, 35.62], [-2.98, 3.35, 35.62], [-3.52, 6.01, 35.42], [-3.01, 3.33, 32.88], [-1.08, 9.46, 32.68], [-3.54, 6.0, 32.68], [-0.83, 6.35, 32.48], [-3.53, 5.96, 29.93], [-3.31, 2.87, 29.74], [-0.82, 6.36, 29.7], [-1.37, 9.02, 29.59], [-0.81, 6.39, 26.96], [-0.72, 3.28, 26.81], [-1.53, 9.06, 26.88], [1.12, 9.42, 25.95]], "relaxed_positions_A": [[2.34, 6.09, 6.88], [-2.81, 7.24, 7.58], [1.87, 3.65, 7.68], [-0.09, 2.57, 6.54], [-1.19, 6.0, 9.06], [-0.84, 3.4, 8.84], [1.24, 7.01, 9.05], [-5.91, 9.62, 9.07], [0.06, 2.6, 11.14], [-7.25, 10.41, 11.12], [-2.42, 6.9, 11.18], [2.44, 6.05, 11.21], [-6.08, 9.5, 13.26], [1.26, 6.93, 13.29], [-1.2, 3.47, 13.29], [-1.17, 6.1, 13.33], [2.5, 6.1, 15.38], [-2.41, 6.93, 15.42], [-7.28, 10.4, 15.42], [-0.01, 2.57, 15.46], [-1.21, 6.04, 17.51], [-1.2, 3.47, 17.55], [1.26, 6.93, 17.55], [-6.04, 9.56, 17.59], [0.15, 2.56, 19.54], [-7.16, 10.28, 19.86], [-2.48, 6.97, 19.62], [2.56, 5.93, 19.61], [-6.1, 9.51, 22.14], [1.24, 7.06, 21.4], [-1.16, 3.45, 21.59], [-1.08, 6.06, 21.62], [2.19, 6.35, 23.63], [4.57, 6.97, 24.31], [2.22, 3.87, 24.12], [-0.04, 2.6, 23.76], [-5.0, 6.09, 6.88], [-0.4, 0.31, 7.58], [-0.53, 10.58, 7.68], [-2.5, 9.5, 6.54], [-3.59, 12.93, 9.06], [-3.25, 10.33, 8.84], [-6.09, 7.01, 9.05], [-3.5, 2.68, 9.07], [-2.35, 9.53, 11.14], [-4.85, 3.47, 11.12], [-4.82, 13.83, 11.18], [-4.9, 6.05, 11.21], [1.26, 9.5, 13.26], [-6.08, 6.93, 13.29], [-3.61, 10.4, 13.29], [-8.51, 6.1, 13.33], [-4.84, 6.1, 15.38], [-9.75, 6.93, 15.42], [0.06, 10.4, 15.42], [-2.41, 9.5, 15.46], [-3.62, 12.97, 17.51], [-3.61, 10.4, 17.55], [-6.08, 6.93, 17.55], [-3.63, 2.63, 17.59], [-2.42, 9.61, 19.67], [-4.94, 3.55, 19.62], [-4.74, 13.81, 19.76], [-4.97, 6.11, 19.76], [-3.63, 2.62, 21.63], [-6.16, 6.92, 21.91], [-3.63, 10.42, 21.89], [-8.6, 6.11, 22.11], [-4.84, 5.93, 23.89], [-2.66, 6.92, 23.32], [-4.63, 3.35, 23.96], [-2.2, 9.34, 23.84], [-5.58, 6.59, 44.62], [-3.68, 12.7, 44.62], [-6.19, 9.16, 44.22], [-3.46, 9.56, 44.25], [-6.13, 9.25, 41.57], [-5.9, 6.13, 41.5], [-3.4, 9.65, 41.5], [-3.96, 12.3, 41.31], [-3.43, 9.63, 38.72], [-6.43, 8.82, 38.53], [-3.96, 12.29, 38.53], [-6.18, 5.71, 38.33], [-3.99, 12.28, 35.78], [-3.74, 9.16, 35.59], [-6.21, 5.69, 35.59], [-6.74, 8.36, 35.39], [-6.23, 5.68, 32.84], [-4.3, 11.81, 32.65], [-6.77, 8.34, 32.65], [-4.05, 8.7, 32.45], [-6.8, 8.34, 29.91], [-6.57, 5.24, 29.8], [-4.11, 8.65, 29.72], [-4.7, 11.34, 29.56], [-4.17, 8.68, 27.07], [-3.82, 5.58, 26.9], [-4.5, 11.36, 26.93], [-1.95, 11.66, 26.9], [0.92, 1.97, 44.62], [2.82, 8.08, 44.62], [0.3, 4.54, 44.22], [3.03, 4.94, 44.25], [0.36, 4.62, 41.57], [0.6, 1.51, 41.5], [3.1, 5.03, 41.5], [2.54, 7.68, 41.31], [3.07, 5.0, 38.72], [0.07, 4.2, 38.53], [2.54, 7.66, 38.53], [0.32, 1.08, 38.33], [2.51, 7.65, 35.78], [2.76, 4.54, 35.59], [0.29, 1.07, 35.59], [-0.25, 3.73, 35.39], [0.26, 1.06, 32.84], [2.2, 7.19, 32.65], [-0.27, 3.72, 32.65], [2.44, 4.07, 32.45], [-0.28, 3.69, 29.89], [-0.01, 0.58, 29.65], [2.39, 4.02, 29.75], [1.91, 6.68, 29.37], [2.48, 3.94, 26.5], [-7.0, 7.68, 25.97], [1.87, 6.72, 26.57], [4.6, 7.01, 26.62], [-2.33, 4.28, 44.62], [-0.43, 10.39, 44.62], [-2.95, 6.85, 44.22], [-0.21, 7.25, 44.25], [-2.88, 6.94, 41.57], [-2.65, 3.82, 41.5], [-0.15, 7.34, 41.5], [-0.71, 9.99, 41.31], [-0.18, 7.31, 38.72], [-3.18, 6.51, 38.53], [-0.71, 9.98, 38.53], [-2.93, 3.39, 38.33], [-0.74, 9.96, 35.78], [-0.49, 6.85, 35.59], [-2.96, 3.38, 35.59], [-3.49, 6.04, 35.39], [-2.98, 3.37, 32.84], [-1.05, 9.5, 32.65], [-3.52, 6.03, 32.65], [-0.81, 6.38, 32.45], [-3.51, 5.99, 29.93], [-3.31, 2.89, 29.69], [-0.8, 6.38, 29.67], [-1.37, 9.02, 29.57], [-0.8, 6.41, 26.98], [-0.72, 3.29, 26.82], [-1.53, 9.06, 26.87], [1.11, 9.4, 25.98]], "largest_force_eV_per_A": 0.04}, "run_times": ["structure search with the learned potential PET-MAD and D3 (156 atoms): 208 s on 16 vCPUs (AMD EPYC).", "r²SCAN+rVV10 potentials and edges of a bulk crystal in our DFT code, 2 runs (4 to 8 atoms): 6 to 8 s each on 16 vCPUs (AMD EPYC).", "HSE06 band edges of a bulk crystal in our DFT code (8 atoms): 17 s on 16 vCPUs (AMD EPYC).", "HSE06 band edges of a bulk crystal in our DFT code (4 atoms): 18 s on 16 vCPUs (AMD EPYC).", "r²SCAN+rVV10 relaxation of a slab in our DFT code, 3 runs (72 to 156 atoms): 64 to 398 s each on 16 vCPUs (AMD EPYC, Intel Xeon).", "r²SCAN+rVV10 single point of a slab in our DFT code, 3 runs (72 to 156 atoms): 56 to 379 s each on 16 vCPUs (AMD EPYC, Intel Xeon)."]}